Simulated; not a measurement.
{"series": "The 180° wall on (21-30), an IDB* with a kink every 2½ cells, whose step moves those kinks, in AlN with about 33% of its Al replaced, in arrangement 3", "what_changes": "the guests", "about": "These values are gathered from the members' own records, and the series may have further members that aren't given here. A pair of members is compared in the methods that have both. The methods disagree on it if two put it in opposite orders, each by more than any stated margin, and it's otherwise too close to tell if one is within that margin. Signs are counted likewise. A percentage is null where the mean size is within the margin. Agreement between methods doesn't show that they're right.", "quantities": [{"quantity": "the wall's energy, in mJ/m²", "methods_and_checks": ["Plane-wave PAW DFT at 0 K in the DFT code. The structures are r²SCAN+rVV10's, and the other methods are single points on those, scaled to their own lattices. No directly measured wall energy was found to check these against."], "members": [{"member": "Ga", "r²SCAN+rVV10": 329.0, "r²SCAN": 313.0, "PBEsol": 317.0, "LDA": 337.0, "HSE06": 313.0}, {"member": "Sc", "r²SCAN+rVV10": 165.0, "r²SCAN": 158.0, "PBEsol": 157.0, "LDA": 165.0, "HSE06": 155.0}, {"member": "Y", "r²SCAN+rVV10": 113.0, "r²SCAN": 108.0, "PBEsol": 107.0, "LDA": 113.0, "HSE06": 103.0}], "agreement": {"margin": 10.0, "all methods": {"on_each_member's_sign": {"agree": 3, "disagree": 0}, "on_each_pair's_order": {"agree": 3, "disagree": 0}}, "r²SCAN against r²SCAN+rVV10": {"on_each_member's_sign": {"agree": 3, "disagree": 0}, "on_each_pair's_order": {"agree": 3, "disagree": 0}, "mean_difference": -9.33, "mean_absolute_difference_as_percent_of_the_mean_size": 4.6, "mean_absolute_difference_in_changes_between_members_as_percent_of_their_mean_size": 5.1}, "PBEsol against r²SCAN+rVV10": {"on_each_member's_sign": {"agree": 3, "disagree": 0}, "on_each_pair's_order": {"agree": 3, "disagree": 0}, "mean_difference": -8.67, "mean_absolute_difference_as_percent_of_the_mean_size": 4.3, "mean_absolute_difference_in_changes_between_members_as_percent_of_their_mean_size": 2.8}, "LDA against r²SCAN+rVV10": {"on_each_member's_sign": {"agree": 3, "disagree": 0}, "on_each_pair's_order": {"agree": 3, "disagree": 0}, "mean_difference": 2.67, "mean_absolute_difference_as_percent_of_the_mean_size": 1.3, "mean_absolute_difference_in_changes_between_members_as_percent_of_their_mean_size": 3.7}, "HSE06 against r²SCAN+rVV10": {"on_each_member's_sign": {"agree": 3, "disagree": 0}, "on_each_pair's_order": {"agree": 3, "disagree": 0}, "mean_difference": -12.0, "mean_absolute_difference_as_percent_of_the_mean_size": 5.9, "mean_absolute_difference_in_changes_between_members_as_percent_of_their_mean_size": 2.8}}}]}